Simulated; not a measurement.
{"formula": "BiSb11", "space_group": "Cm", "property": "orbital make-up of the electronic states", "method": {"name": "r²SCAN+rVV10, with Löwdin's projections of the states", "program": "our DFT code", "known_error": "In our tests on 61 crystals, our DFT code and VASP agreed within 0.05 eV on a centre and 1 point on a share nine times in ten, but another choice of orbitals often changes a share by 10 to 60% of itself, and typically moves a centre by 0.1 eV, or by 0.3 for an early metal's d and 0.7 for a metal's p."}, "notes": ["Our DFT code projects the states on free atoms' orbitals, made orthogonal by Löwdin's method, and our own script averages over energy, so counts and shares are approximate.", "A shell's centre is the mean energy of the middle 80% of its filled states, over all its element's atoms, and its marks are the means around their 10% and 90% points. Its count includes its share of the bonds, so a formally empty shell has one too.", "Energies are from the Fermi level, and states are counted down to −17 eV. A shell may have gaps between its marks, so its centre is a mean and needn't be a level. Weight in a distant band can pull a mark far out, and the centre too.", "Densities of states are of both spins, and are converged to about 5%, except beside narrow peaks and in dips. Those at the Fermi level are averaged over about 0.1 eV, so beside a steep edge they take in its tail.", "The rest of the states lies in shells that aren't named, such as most elements' outer s, or in no orbital, as between the atoms.", "These states are calculated without spin–orbit coupling, which would split Bi 6p and Sb 5p."], "structure": {"cell": {"a": 7.526, "b": 13.021, "c": 8.026, "beta": 108.23}, "sites": [["Bi", "2a", 0, 0, 0], ["Sb", "2a", 0.2347, 0, 0.6994], ["Sb", "2a", 0.5009, 0, 0.5009], ["Sb", "2a", 0.7282, 0, 0.2048], ["Sb", "4b", 0.0011, 0.3333, 0.0056], ["Sb", "4b", 0.2316, 0.3326, 0.6983], ["Sb", "4b", 0.238, 0.1699, 0.2054], ["Sb", "4b", 0.4994, 0.3343, 0.5012]], "relaxed_in": "r²SCAN+rVV10", "starting_structure": "a guess, made by putting other elements into another crystal's structure, and relaxing or resizing it with learned potentials"}, "values": {"filled_shells": {"Bi 6s": {"electrons_per_atom": 1.9, "centre_eV": -11.33, "lower_mark_eV": -12.9, "upper_mark_eV": -5.9}, "Bi 6p": {"electrons_per_atom": 3.0, "centre_eV": -3.35, "lower_mark_eV": -8.3, "upper_mark_eV": -1.2}, "Sb 5s": {"electrons_per_atom": 1.8, "centre_eV": -9.51, "lower_mark_eV": -12.0, "upper_mark_eV": -4.2}, "Sb 5p": {"electrons_per_atom": 3.2, "centre_eV": -3.45, "lower_mark_eV": -8.2, "upper_mark_eV": -1.3}}, "states_at_the_fermi_level_per_eV_per_atom": 0.036, "mean_states_per_eV_per_atom_in_ranges_from_the_fermi_level": {"−1.5 to 0 eV": 0.33, "−0.3 to 0 eV": 0.072, "0 to 0.3 eV": 0.13, "0 to 1.5 eV": 0.55}, "shares_at_the_fermi_level_percent": {"Sb 5p": 72, "Sb 5s": 16, "Bi 6p": 8, "Bi 6s": 1, "the rest": 4}, "states_at_the_fermi_level_per_eV_per_atom_of_its_element": {"Bi 6s": 0.005, "Bi 6p": 0.033, "Sb 5s": 0.006, "Sb 5p": 0.029}}, "ground_state": {"method": "r²SCAN+rVV10", "program": "our DFT code", "energy_above_hull_meV_per_atom": 5, "magnetic_order": "none"}, "notes_on_the_results": {"notes": ["Within 1.5 eV of the Fermi level the density of states, per eV and atom and averaged over about 0.1 eV, is highest (0.76) at +0.65 eV. Within 1.5 eV of the Fermi level it is lowest (0.036) at the Fermi level."]}, "run_times": {"this_property": ["Our DFT code, r²SCAN+rVV10 single point with density of states (12 atoms, 180 k-points, 1,089-point k-mesh for the density of states): 2.5 min on 16 vCPUs (AMD EPYC)."]}}